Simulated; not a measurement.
{"series": "Guests in IrO₂, between the sites", "what_changes": "the guest", "about": "These values are gathered from the members' own records, and the series may have further members that aren't given here. A pair of members is compared in the methods that have both. The methods disagree on it if two put it in opposite orders, each by more than any stated margin, and it's otherwise too close to tell if one is within that margin. Signs are counted likewise. A percentage is null where the mean size is within the margin. Agreement between methods doesn't show that they're right.", "quantities": [{"quantity": "the solution energy from the guest's element, in eV", "methods_and_checks": ["Calculated in the DFT code at 0 K, at r²SCAN's structures, which began from a learned potential's search. The other methods are single points. These solution energies haven't been checked against measurements."], "members": [{"member": "Li", "r²SCAN": -1.47, "PBEsol": -1.17, "RPBE": -1.13, "optB86b-vdW": -1.29}, {"member": "Be", "r²SCAN": -2.05, "PBEsol": -1.54, "RPBE": -1.65, "optB86b-vdW": -1.75}, {"member": "Na", "r²SCAN": 1.12, "PBEsol": 1.53, "RPBE": 1.6, "optB86b-vdW": 1.26}, {"member": "Mg", "r²SCAN": -0.79, "PBEsol": -0.18, "RPBE": -0.27, "optB86b-vdW": -0.48}, {"member": "Al", "r²SCAN": -1.38, "PBEsol": -0.55, "RPBE": -0.82, "optB86b-vdW": -0.88}, {"member": "Si", "r²SCAN": 0.33, "PBEsol": 1.05, "RPBE": 0.8, "optB86b-vdW": 0.92}, {"member": "Ti", "r²SCAN": -2.17, "PBEsol": -1.51, "RPBE": -1.5, "optB86b-vdW": -1.72}, {"member": "V", "r²SCAN": -0.72, "PBEsol": 0.12, "RPBE": -0.03, "optB86b-vdW": -0.08}, {"member": "Cr", "r²SCAN": 0.51, "PBEsol": 1.28, "RPBE": 1.02, "optB86b-vdW": 1.06}, {"member": "Mn", "r²SCAN": 0.85, "PBEsol": 1.75, "RPBE": 1.47, "optB86b-vdW": 1.51}, {"member": "Fe", "r²SCAN": 1.63, "PBEsol": 2.42, "RPBE": 2.19, "optB86b-vdW": 2.22}, {"member": "Co", "r²SCAN": 2.05, "PBEsol": 2.76, "RPBE": 2.61, "optB86b-vdW": 2.59}, {"member": "Cu", "r²SCAN": 2.83, "PBEsol": 3.11, "RPBE": 3.09, "optB86b-vdW": 2.99}, {"member": "Zn", "r²SCAN": 1.81, "PBEsol": 2.32, "RPBE": 2.23, "optB86b-vdW": 2.16}, {"member": "Ga", "r²SCAN": 1.84, "PBEsol": 2.45, "RPBE": 2.25, "optB86b-vdW": 2.31}, {"member": "Ge", "r²SCAN": 3.26, "PBEsol": 3.44, "RPBE": 3.25, "optB86b-vdW": 3.32}, {"member": "Mo", "r²SCAN": 2.06, "PBEsol": 2.59, "RPBE": 2.5, "optB86b-vdW": 2.4}, {"member": "Ru", "r²SCAN": 4.56, "PBEsol": 5.0, "RPBE": 4.76, "optB86b-vdW": 4.79}, {"member": "Rh", "r²SCAN": 4.92, "PBEsol": 5.16, "RPBE": 4.98, "optB86b-vdW": 4.99}, {"member": "Pd", "r²SCAN": 5.26, "PBEsol": 5.37, "RPBE": 5.26, "optB86b-vdW": 5.22}, {"member": "Ag", "r²SCAN": 5.77, "PBEsol": 5.86, "RPBE": 5.79, "optB86b-vdW": 5.68}, {"member": "Cd", "r²SCAN": 4.56, "PBEsol": 4.98, "RPBE": 4.84, "optB86b-vdW": 4.74}, {"member": "In", "r²SCAN": 4.07, "PBEsol": 4.73, "RPBE": 4.54, "optB86b-vdW": 4.51}, {"member": "Sn", "note": "In its lowest form the guest has taken a host atom's site, and pushed that atom out.", "r²SCAN": 4.08, "PBEsol": 4.66, "RPBE": 4.34, "optB86b-vdW": 4.42}, {"member": "Sb", "note": "In its lowest form the guest has taken a host atom's site, and pushed that atom out.", "r²SCAN": 4.93, "PBEsol": 5.32, "RPBE": 5.24, "optB86b-vdW": 5.14}, {"member": "Ta", "r²SCAN": -0.24, "PBEsol": 0.44, "RPBE": 0.32, "optB86b-vdW": 0.2}, {"member": "W", "note": "In its lowest form the guest has taken a host atom's site, and pushed that atom out.", "r²SCAN": 2.44, "PBEsol": 2.87, "RPBE": 2.6, "optB86b-vdW": 2.54}, {"member": "Re", "note": "In its lowest form the guest has taken a host atom's site, and pushed that atom out.", "r²SCAN": 4.12, "PBEsol": 4.48, "RPBE": 4.25, "optB86b-vdW": 4.21}, {"member": "Os", "note": "In its lowest form the guest has taken a host atom's site, and pushed that atom out.", "r²SCAN": 5.6, "PBEsol": 5.83, "RPBE": 5.59, "optB86b-vdW": 5.59}, {"member": "Pt", "r²SCAN": 6.34, "PBEsol": 6.35, "RPBE": 6.21, "optB86b-vdW": 6.18}, {"member": "Au", "r²SCAN": 7.2, "PBEsol": 7.14, "RPBE": 6.99, "optB86b-vdW": 6.97}], "agreement": {"margin": 0.05, "all methods": {"on_each_member's_sign": {"agree": 29, "disagree": 2}, "on_each_pair's_order": {"agree": 451, "disagree": 3, "too_close_to_tell": 11}}, "PBEsol against r²SCAN": {"on_each_member's_sign": {"agree": 29, "disagree": 2}, "on_each_pair's_order": {"agree": 452, "disagree": 2, "too_close_to_tell": 11}, "mean_difference": 0.475, "mean_absolute_difference_as_percent_of_the_mean_size": 16.3, "mean_absolute_difference_in_changes_between_members_as_percent_of_their_mean_size": 9.7}, "RPBE against r²SCAN": {"on_each_member's_sign": {"agree": 29, "disagree": 1, "too_close_to_tell": 1}, "on_each_pair's_order": {"agree": 454, "disagree": 1, "too_close_to_tell": 10}, "mean_difference": 0.323, "mean_absolute_difference_as_percent_of_the_mean_size": 11.8, "mean_absolute_difference_in_changes_between_members_as_percent_of_their_mean_size": 9.1}, "optB86b-vdW against r²SCAN": {"on_each_member's_sign": {"agree": 30, "disagree": 1}, "on_each_pair's_order": {"agree": 454, "disagree": 2, "too_close_to_tell": 9}, "mean_difference": 0.271, "mean_absolute_difference_as_percent_of_the_mean_size": 10.4, "mean_absolute_difference_in_changes_between_members_as_percent_of_their_mean_size": 9.2}}}, {"quantity": "the migration barrier as an interstitial, along the easiest direction, in eV", "methods_and_checks": ["Calculated in the DFT code at 0 K, at r²SCAN's structures, which began from a learned potential's search. The other methods are single points. Interstitials' barriers in compounds haven't been checked against measurements."], "members": [{"member": "Li", "r²SCAN": 0.22, "PBEsol": 0.21, "RPBE": 0.2, "optB86b-vdW": 0.2}, {"member": "Be", "r²SCAN": 1.0, "PBEsol": 0.93, "RPBE": 0.91, "optB86b-vdW": 0.95}, {"member": "Na", "r²SCAN": 0.23, "PBEsol": 0.22, "RPBE": 0.19, "optB86b-vdW": 0.23}, {"member": "Mg", "note": "Its own record lists a doubt.", "r²SCAN": 0.04, "PBEsol": 0.05, "RPBE": 0.02, "optB86b-vdW": 0.05}, {"member": "Al", "r²SCAN": 0.47, "PBEsol": 0.4, "RPBE": 0.44, "optB86b-vdW": 0.42}, {"member": "Si", "r²SCAN": 1.03, "PBEsol": 0.92, "RPBE": 0.93, "optB86b-vdW": 0.96}, {"member": "Ti", "note": "Its own record lists a doubt.", "r²SCAN": 0.08, "PBEsol": 0.11, "RPBE": 0.03, "optB86b-vdW": 0.11}, {"member": "V", "r²SCAN": 0.13, "PBEsol": 0.2, "RPBE": 0.23, "optB86b-vdW": 0.18}, {"member": "Cr", "r²SCAN": 0.27, "PBEsol": 0.45, "RPBE": 0.39, "optB86b-vdW": 0.4}, {"member": "Mn", "r²SCAN": 0.19, "PBEsol": 0.34, "RPBE": 0.25, "optB86b-vdW": 0.3}, {"member": "Fe", "r²SCAN": 0.35, "PBEsol": 0.37, "RPBE": 0.35, "optB86b-vdW": 0.34}, {"member": "Co", "r²SCAN": 0.18, "PBEsol": 0.42, "RPBE": 0.31, "optB86b-vdW": 0.37}, {"member": "Cu", "note": "Its own record lists a doubt.", "r²SCAN": 0.07, "PBEsol": 0.09, "RPBE": 0.07, "optB86b-vdW": 0.08}, {"member": "Zn", "note": "Its own record lists a doubt.", "r²SCAN": 0.16, "PBEsol": 0.16, "RPBE": 0.15, "optB86b-vdW": 0.15}, {"member": "Ga", "r²SCAN": 0.3, "PBEsol": 0.28, "RPBE": 0.29, "optB86b-vdW": 0.27}, {"member": "Ge", "r²SCAN": 0.94, "PBEsol": 1.15, "RPBE": 1.06, "optB86b-vdW": 1.16}, {"member": "Mo", "r²SCAN": 0.43, "PBEsol": 0.53, "RPBE": 0.35, "optB86b-vdW": 0.49}, {"member": "Ru", "r²SCAN": 0.13, "PBEsol": 0.05, "RPBE": 0.08, "optB86b-vdW": 0.06}, {"member": "Rh", "r²SCAN": 0.15, "PBEsol": 0.18, "RPBE": 0.19, "optB86b-vdW": 0.18}, {"member": "Pd", "r²SCAN": 0.18, "PBEsol": 0.13, "RPBE": 0.16, "optB86b-vdW": 0.12}, {"member": "Ag", "note": "Its own record lists a doubt.", "r²SCAN": 0.05, "PBEsol": 0.04, "RPBE": 0.05, "optB86b-vdW": 0.05}, {"member": "Cd", "note": "Its own record lists a doubt.", "r²SCAN": 0.02, "PBEsol": 0.0, "RPBE": 0.0, "optB86b-vdW": 0.0}, {"member": "In", "note": "Its own record lists a doubt.", "r²SCAN": 0.08, "PBEsol": 0.01, "RPBE": 0.02, "optB86b-vdW": 0.01}, {"member": "Sn", "note": "In its lowest form the guest has taken a host atom's site, and pushed that atom out.", "r²SCAN": 0.89, "PBEsol": 0.82, "RPBE": 0.83, "optB86b-vdW": 0.85}, {"member": "Sb", "note": "In its lowest form the guest has taken a host atom's site, and pushed that atom out. Its own record lists a doubt.", "r²SCAN": 1.17, "PBEsol": 0.52, "RPBE": 0.54, "optB86b-vdW": 0.57}, {"member": "Ta", "note": "Its own record lists a doubt.", "r²SCAN": 0.77, "PBEsol": 0.88, "RPBE": 0.68, "optB86b-vdW": 0.83}, {"member": "W", "note": "In its lowest form the guest has taken a host atom's site, and pushed that atom out.", "r²SCAN": 0.67, "PBEsol": 0.89, "RPBE": 0.85, "optB86b-vdW": 0.95}, {"member": "Re", "note": "In its lowest form the guest has taken a host atom's site, and pushed that atom out.", "r²SCAN": 0.62, "PBEsol": 0.72, "RPBE": 0.68, "optB86b-vdW": 0.75}, {"member": "Os", "note": "In its lowest form the guest has taken a host atom's site, and pushed that atom out. Its own record lists a doubt.", "r²SCAN": 0.39, "PBEsol": 0.48, "RPBE": 0.47, "optB86b-vdW": 0.5}, {"member": "Pt", "note": "Its own record lists a doubt.", "r²SCAN": 0.37, "PBEsol": 0.38, "RPBE": 0.35, "optB86b-vdW": 0.37}, {"member": "Au", "note": "Its own record lists a doubt.", "r²SCAN": 0.07, "PBEsol": 0.05, "RPBE": 0.08, "optB86b-vdW": 0.05}], "agreement": {"margin": 0.05, "all methods": {"on_each_member's_sign": {"agree": 24, "disagree": 0, "too_close_to_tell": 7}, "on_each_pair's_order": {"agree": 348, "disagree": 18, "too_close_to_tell": 99}}, "PBEsol against r²SCAN": {"on_each_member's_sign": {"agree": 25, "disagree": 0, "too_close_to_tell": 6}, "on_each_pair's_order": {"agree": 357, "disagree": 16, "too_close_to_tell": 92}, "mean_difference": 0.0106, "mean_absolute_difference_as_percent_of_the_mean_size": 24.5, "mean_absolute_difference_in_changes_between_members_as_percent_of_their_mean_size": 39.1}, "RPBE against r²SCAN": {"on_each_member's_sign": {"agree": 26, "disagree": 0, "too_close_to_tell": 5}, "on_each_pair's_order": {"agree": 368, "disagree": 10, "too_close_to_tell": 87}, "mean_difference": -0.0161, "mean_absolute_difference_as_percent_of_the_mean_size": 19.7, "mean_absolute_difference_in_changes_between_members_as_percent_of_their_mean_size": 31.7}, "optB86b-vdW against r²SCAN": {"on_each_member's_sign": {"agree": 26, "disagree": 0, "too_close_to_tell": 5}, "on_each_pair's_order": {"agree": 364, "disagree": 14, "too_close_to_tell": 87}, "mean_difference": 0.00968, "mean_absolute_difference_as_percent_of_the_mean_size": 21.8, "mean_absolute_difference_in_changes_between_members_as_percent_of_their_mean_size": 35.6}}}]}